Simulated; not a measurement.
{"formula": "Bi3ScTi3O12", "space_group": "Pc", "property": "orbital make-up of the electronic states", "method": {"name": "r²SCAN, with Löwdin's projections of the states", "program": "our DFT code", "known_error": "In our tests on 61 crystals, our DFT code and VASP agreed within 0.05 eV on a centre and 1 point on a share nine times in ten, but another choice of orbitals often changes a share by 10 to 60% of itself, and typically moves a centre by 0.1 eV, or by 0.3 for an early metal's d and 0.7 for a metal's p."}, "notes": ["Our DFT code projects the states on free atoms' orbitals, made orthogonal by Löwdin's method, and our own script averages over energy, so counts and shares are approximate.", "A shell's centre is the mean energy of the middle 80% of its filled states, over all its element's atoms, and its marks are the means around their 10% and 90% points. Its count includes its share of the bonds, so a formally empty shell has one too.", "What a shell has below the lowest energy that is counted, as in the 2s bands of N, O and F, is left out, so its count can be short.", "Energies are from the valence-band top, and states are counted down to −12 eV, or −17 for Bi 6s. A shell may have gaps between its marks, so its centre is a mean and needn't be a level. Weight in a distant band can pull a mark far out, and the centre too.", "The shares of the highest filled and the lowest empty state are means over any states that are degenerate with them. Those within 0.3 eV can differ, since a flatter band nearby can outweigh that state.", "The rest of the states lies in shells that aren't named, such as most elements' outer s, or in no orbital, as between the atoms. Most metals' empty p shells aren't projected on, so their neighbours' counts and shares take in part of that weight.", "The d shell of Sc is wide enough to take in part of the neighbours' states, so its weight in the filled states can be too high.", "These states are calculated without spin–orbit coupling, which would split Bi 6p."], "structure": {"cell": {"a": 16.741, "b": 5.274, "c": 5.402, "beta": 98.08}, "sites": [["Bi", "2a", 0, 0.2319, 0], ["Bi", "2a", 0.1568, 0.2664, 0.5641], ["Bi", "2a", 0.4557, 0.252, 0.7017], ["Sc", "2a", 0.7243, 0.2527, 0.8645], ["Ti", "2a", 0.3254, 0.2511, 0.0946], ["Ti", "2a", 0.5934, 0.2506, 0.224], ["Ti", "2a", 0.8322, 0.257, 0.3633], ["O", "2a", 0.0785, 0.0067, 0.765], ["O", "2a", 0.0809, 0.4937, 0.2697], ["O", "2a", 0.2207, 0.2968, 0.0505], ["O", "2a", 0.3409, 0.0486, 0.7925], ["O", "2a", 0.363, 0.4681, 0.3797], ["O", "2a", 0.4785, 0.1642, 0.1183], ["O", "2a", 0.5678, 0.4573, 0.4683], ["O", "2a", 0.62, 0.0557, 0.8953], ["O", "2a", 0.7046, 0.3754, 0.2333], ["O", "2a", 0.788, 0.0472, 0.6144], ["O", "2a", 0.835, 0.4324, 0.0331], ["O", "2a", 0.9361, 0.1754, 0.4073]], "relaxed_in": "r²SCAN", "starting_structure": "a guess, made by putting other elements into another crystal's structure, and relaxing or resizing it with learned potentials"}, "values": {"filled_shells": {"Bi 6s": {"electrons_per_atom": 1.8, "centre_eV": -8.1, "lower_mark_eV": -10.1, "upper_mark_eV": -0.9}, "Bi 6p": {"electrons_per_atom": 1.3, "centre_eV": -3.79, "lower_mark_eV": -5.2, "upper_mark_eV": -1.5}, "Sc 3d": {"electrons_per_atom": 1.1, "centre_eV": -3.22, "lower_mark_eV": -4.6, "upper_mark_eV": -1.6}, "Ti 3d": {"electrons_per_atom": 2.0, "centre_eV": -3.35, "lower_mark_eV": -4.7, "upper_mark_eV": -1.5}, "O 2p": {"electrons_per_atom": 4.9, "centre_eV": -2.65, "lower_mark_eV": -4.7, "upper_mark_eV": -1.0}}, "shares_within_0.3_eV_of_the_valence_band_top_percent": {"O 2p": 77, "Bi 6s": 14, "Ti 3d": 5, "Bi 6p": 2, "the rest": 2}, "shares_within_0.3_eV_of_the_conduction_band_bottom_percent": {"Ti 3d": 84, "O 2p": 7, "Sc 3d": 6, "Bi 6p": 1, "the rest": 2}, "shares_of_the_highest_filled_state_percent": {"O 2p": 83, "Bi 6s": 9, "Ti 3d": 3, "Bi 6p": 1, "the rest": 3}, "shares_of_the_lowest_empty_state_percent": {"Ti 3d": 88, "O 2p": 5, "Sc 3d": 5, "Bi 6p": 1, "the rest": 1}}, "ground_state": {"method": "r²SCAN", "program": "our DFT code", "energy_above_hull_meV_per_atom": 8, "magnetic_order": "none"}, "notes_on_the_results": {"notes": ["The remaining notes are on the crystal's structure and ground state.", "Without spin–orbit coupling, a wide gap in r²SCAN of an oxide of Bi is typically within about 10% of the measured edge of absorption."]}, "run_times": {"this_property": ["Our DFT code, r²SCAN single point with density of states (38 atoms, 75 k-points, 484-point k-mesh for the density of states): 4.1 min on 16 vCPUs (AMD EPYC)."]}}